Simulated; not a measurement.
{"what": "One F atom of 25 eV hits bare W(110), along the normal, as an ion from a plasma would", "aimed_at": "point 1 of an evenly scattered sequence", "series": "Other records change one of the energy, the projectile, the angle, the aim and the surface.", "method": "Born–Oppenheimer dynamics on r²SCAN forces from plane-wave PAW DFT in VASP, at a cutoff of 400 eV, with the PAW files W_sv_GW and F_GW_new, the Γ point, Gaussian smearing of 0.2 eV and no dipole correction. Our script moved the atoms by velocity Verlet, with a varying time step. The slab was relaxed in r²SCAN, to forces of 0.03 eV/Å, and starts at rest, with no thermal or zero-point motion. The F arrives as a neutral atom with 25 eV far from the surface, and stands for an ion that has been neutralised on its way in. It starts 1.0 Å beyond a bond's length, without spin, which the metal would soon quench, and at the speed that gives the total energy of the spin-polarised atom far away. The atoms at the slab's back are on weak springs, with friction and a mass of at least 16 daltons, so that they take up the shock as a deep solid would. Atoms over 5.4 Å to the side of the first contact have a weaker friction, which takes up what would have spread sideways, unless the projectile has touched them or they're off their sites. Spin-polarised states are tried as atoms come loose, but only for H and for those with two or more unpaired electrons when free, and not always for fast ones, which can be taken out from 1 Å beyond a bond's length. If a trial's state is lower, and the atom or group that gains the moment is loose, that gets the difference back as motion, having been pulled back by too high a state. Otherwise the difference is lost. Whatever comes clear of the slab is taken out of the cell, and its energy is corrected for the rest of its way by calculating it and the slab apart. The run ends 60 fs after the last atom had 1 eV or was on its way out, or at a limit of time or steps. It goes on for up to 510 fs after the hardest collision while a halogen, or a projectile heavier than He, is driven in and most of the energy is potential, since it may then rebound. If a bond has changed, an atom other than H is over 2 Å from its place, or the slab has gained or lost an atom, it's then relaxed with its back held, which is a sudden quench.", "surface": "The slab was cut from the bulk crystal, with 5 atomic layers. The lowest 2 are held at the bulk's places. For this impact it was repeated sideways, to 2.17 times the area. The cell is W₁₃₀, over 184 Å², and 8.9 Å thick. Here only 26 atoms count as its back, and the rest are free.", "known_errors": "This is one trajectory, and no yield or mean. The first collision changes smoothly with the aim and the energy, but what leaves and what damage stays can change wholly with a shift of a few tenths of an Å, as a real surface's vibrations would bring. The surface is undamaged, where one under a plasma is soon disordered. The electrons stay in their ground state, so an ion's neutralisation energy and any heating of the electrons are left out. Along the part of its path that lies no more than 1 Å outside the slab, Lindhard and Scharff's formula puts the projectile's loss to them at 1.5 eV (6% of its energy), which is only a rough guide for so slow an atom. The usual cells' sizes and frictions were tested with the learned potential NEP89 and a ZBL repulsion, on 780 impacts of Ar at 25 to 75 eV on 13 surfaces, against cells of about 800 to 1,500 atoms, which for the amorphous ones were wider but no deeper. The projectile's fate was the same in 97%, and the energy that it kept differed by a mean 0.4% of the impact's. Where either cell lost an atom off its top, both lost as many in about 70%. The counts of broken bonds differed by 28% of their mean. This sort of impact hasn't been checked against measurements.", "depths": "Depths count down from the host's top, which is the highest atom of its own elements in the slab at rest, outside any loose molecule, and are negative above that. Bonds are judged by distance.", "first_atoms_near_the_line_of_flight_in_r²SCAN": [{"atom": "W", "depth_Å": 0.0, "off_the_line_by_Å": 0.87, "bonded_to": "10 W", "its_shortest_bond_Å": 2.67, "Bader_charge_e": -0.06}, {"atom": "W", "depth_Å": 2.15, "off_the_line_by_Å": 0.84, "bonded_to": "14 W", "its_shortest_bond_Å": 2.67, "Bader_charge_e": 0.05}, {"atom": "W", "depth_Å": 4.4, "off_the_line_by_Å": 0.87, "bonded_to": "14 W", "its_shortest_bond_Å": 2.74, "Bader_charge_e": 0.01}, {"atom": "W", "depth_Å": 6.64, "off_the_line_by_Å": 0.84, "bonded_to": "14 W", "its_shortest_bond_Å": 2.67, "Bader_charge_e": 0.05}], "outcome_in_r²SCAN": "The F is reflected, and keeps 17.71 eV (70.8% of its energy). Nothing else leaves within 145 fs. No bond is left broken or new.", "the_trajectory_in_r²SCAN": {"fs": 145, "steps": 107, "the_projectile's_greatest_depth_Å": -0.68, "its_closest_approaches_Å": {"W": 1.3}, "what_came_clear": [{"what": "F", "through": "the top", "clear_after_fs": 53, "kinetic_energy_far_away_eV": 17.71, "degrees_from_the_normal": 61, "turned_by_degrees": 119, "cost_of_the_rest_of_its_way_when_taken_out_eV": 1.74}], "greatest_kinetic_energy_of_one_of_the_slab's_atoms_eV": {"W": {"in_the_trajectory": 4.43, "from_a_head-on_collision_of_two_free_atoms": 8.49}}, "where_the_energy_is_at_the_end_eV": {"the_motion_of_all_that_left": 17.71, "the_motion_of_all_that_stayed": 3.05, "potential_energy": 3.96, "taken_up_by_friction": 0.26, "lost_by_the_total's_error": 0.02}, "some_steps": {"columns": ["fs", "the projectile's depth, Å", "its kinetic energy, eV", "its nearest atom, Å", "the slab's kinetic energy, eV", "the potential energy, eV"], "rows": [[0.5, -3.01, 26.97, "W 3.13", 0.0, -1.96], [4.3, -2.38, 28.29, "W 2.53", 0.0, -3.28], [8.0, -1.75, 29.22, "W 1.95", 0.01, -4.28], [11.8, -1.12, 20.71, "W 1.42", 0.05, 4.16], [13.8, -0.88, 11.58, "W 1.30", 0.82, 12.69], [17.0, -0.72, 18.3, "W 1.51", 3.58, 2.97], [21.4, -0.69, 19.68, "W 1.67", 4.64, 0.58], [26.1, -0.82, 16.49, "W 1.54", 5.53, 2.91], [34.9, -1.57, 22.43, "W 2.26", 5.88, -3.42], [39.1, -1.98, 21.71, "W 2.35", 5.21, -2.01], [43.3, -2.36, 21.07, "W 2.50", 4.49, -0.61], [52.1, -3.1, 19.62, "W 3.11", 3.23, 2.11], [97.2, null, null, null, 2.24, 4.97], [139.2, null, null, null, 2.76, 4.29]]}}, "the_hardest_collision": {"about": "The step with the greatest force on the projectile, before anything had left. Its potential energy counts from the slab at rest and the projectile far away, and is a single point in each method on r²SCAN's structures. ", "fs": 13.8, "depth_Å": -0.88, "nearest_atom": "W", "distance_Å": 1.3, "r²SCAN_force_eV_per_Å": 83.6, "the_projectile's_kinetic_energy_eV": 11.58, "potential_energy_eV": {"r²SCAN": 12.69, "r²SCAN+rVV10": 12.57, "PBEsol": 11.99, "RPBE": 13.54}, "the_methods'_spread": "1.55 eV, which is 6% of the impact's energy"}, "starting_structure": {"about": "36 atoms at and beneath the first contact, relaxed in r²SCAN. All places are in Cartesian Å, with x and y from the aim, and z from the host's top. The line of flight crosses x = y = 0 at z = 2.00.", "cell": [[8.579, -10.784, 0.0], [13.821, 4.044, 0.0], [0.0, 0.0, 22.9]], "atoms": ["W -0.59 -0.64 0.00", "W -0.11 2.05 0.00", "W 2.27 0.71 0.00", "W 1.80 -1.99 0.00", "W -2.97 0.70 0.00", "W -1.06 -3.34 0.00", "W -3.45 -1.99 0.00", "W -2.49 3.40 0.00", "W 2.75 3.40 0.00", "W 4.66 -0.64 0.00", "W 0.37 4.75 0.00", "W 1.32 -4.69 0.00", "W 4.18 -3.34 0.00", "W 5.13 2.05 0.00", "W -5.35 2.05 0.00", "W -5.83 -0.64 0.00", "W 0.84 0.03 -2.15", "W -1.54 1.38 -2.15", "W -2.02 -1.32 -2.15", "W 0.37 -2.67 -2.15", "W 1.32 2.73 -2.15", "W 3.23 -1.32 -2.15", "W 3.70 1.38 -2.15", "W -1.06 4.07 -2.15", "W -4.40 0.03 -2.15", "W -2.49 -4.01 -2.15", "W -3.92 2.73 -2.15", "W 2.75 -4.01 -2.15", "W -0.11 -5.36 -2.15", "W -0.59 -0.64 -4.40", "W -0.11 2.05 -4.40", "W 2.27 0.70 -4.40", "W 1.80 -1.99 -4.40", "W -2.97 0.70 -4.40", "W -1.06 -3.34 -4.40", "W -3.45 -1.99 -4.40"]}, "run_times": ["r²SCAN relaxation in VASP, 2 runs (130 atoms): 6,508 to 8,967 s each on 32 vCPUs (AMD EPYC).", "single points of a free atom or molecule in VASP, in several spin states (r²SCAN) (1 atoms): 80 s on 16 vCPUs (AMD EPYC).", "a leg of a r²SCAN trajectory in VASP, 2 runs (131 atoms): 11,888 to 12,235 s each on 32 vCPUs (AMD EPYC, Intel Xeon).", "single points in VASP (r²SCAN, r²SCAN+rVV10, PBEsol, RPBE), 2 runs (130 to 131 atoms): 1,284 to 1,585 s each on 32 vCPUs (Intel Xeon).", "single points of a free atom or molecule in VASP, in several spin states (r²SCAN, r²SCAN+rVV10, PBEsol, RPBE) (1 atoms): 267 s on 16 vCPUs (AMD EPYC).", "r²SCAN single point in VASP, with Bader's charges by critic2 (130 atoms): 938 s on 32 vCPUs (AMD EPYC)."]}